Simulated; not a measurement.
{"formula": "Na3Eu3AlP4", "space_group": "P6_3mc", "property": "Bader charges", "method": {"name": "r²SCAN, with Bader's analysis of the density", "program": "our DFT code", "known_error": "In our tests on over 100 crystals, our DFT code's and VASP's mean charges of an element differed by 0.01 e in the median, and by about 0.3 e at most, in perchlorates, where our DFT code's match a calculation with all the electrons."}, "notes": ["Sites are numbered by element in the order of the structure's list, and are given only where an element's atoms differ by 0.05 e or more.", "A Bader charge is not an oxidation state: in a salt it's usually smaller, and in an alloy it also counts how the atoms share the space.", "Our own script averages the atoms' charges, and gives any maximum of the density on a bond between two like atoms of a non-metal or metalloid to those atoms.", "Electrons between the atoms, as in an electride, count as an atom's unless the density has a maximum there.", "The remaining notes are on the crystal's structure and ground state.", "r²SCAN can make the volume of a compound of divalent Eu 5% too small.", "r²SCAN can choose the wrong magnetic order in a metal."], "caution": "The crystal's structure or ground state is in some doubt; see the notes after the results.", "structure": {"cell": {"a": 9.301, "c": 7.18}, "sites": [["Na", "6c", 0.1337, 0.8663, 0], ["Eu", "6c", 0.4762, 0.5238, 0.3297], ["Al", "2b", "1/3", "2/3", 0.7048], ["P", "2b", "1/3", "2/3", 0.0483], ["P", "6c", 0.1917, 0.8083, 0.606]], "relaxed_in": "r²SCAN", "starting_structure": "a guess, made by putting other elements into another crystal's structure, and relaxing or resizing it with learned potentials"}, "values": {"mean_charges_e": {"Na": 0.81, "Eu": 1.32, "Al": 2.06, "P": -2.11}, "charges_of_unlike_sites_e": {"P1": -2.06, "P2": -2.12}, "mean_basin_volumes_Å3": {"Na": 11.1, "Eu": 21.5, "Al": 6.4, "P": 41.1}}, "ground_state": {"method": "r²SCAN", "program": "our DFT code", "energy_above_hull_meV_per_atom": 0, "magnetic_order": "ferromagnetic"}, "notes_on_the_results": {"notes": ["The remaining notes are on the crystal's structure and ground state.", "r²SCAN puts europium's filled 4f states too high, which often closes a gap, and then makes its magnetic order unreliable. In that functional the crystal's electrons nearly fill whole bands, so the real one may well be a semiconductor."]}, "run_times": {"this_property": ["Our DFT code, r²SCAN single point with Bader charges (22 atoms, 252 k-points, spin-polarised): 2.4 min on 16 vCPUs (Intel Xeon)."]}}